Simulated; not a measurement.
{"formula": "TlHfPS5", "space_group": "P-1", "property": "effective masses", "method": {"name": "r²SCAN+rVV10 without spin–orbit coupling or phonons, as the bare bands' conductivity masses, averaged over each edge's carriers at 300 K", "program": "The DFT code and BoltzTraP2 26.3.1", "known_error": "In our tests against HSE06 with spin–orbit coupling, r²SCAN's mean masses were 8% off for the electrons of 12 semiconductors and 13% off for the holes of nine, which were mostly too light."}, "notes": ["A carrier's mass is the harmonic mean over directions.", "The distance to the next band is the least at one k-point, among the states within 0.1 eV of the edge.", "Coordinates of k are in the reciprocal axes of the conventional cell.", "The remaining notes are on the crystal's structure and ground state.", "The gap in r²SCAN+rVV10 is typically 20 to 30% too narrow, by our tests."], "values": {"electron_mass_mₑ": 1.1, "electron_masses_by_direction_mₑ": {"at 3° from b": 0.44, "at 17° from [10−1]": 3.1, "at 18° from the normal to the bc plane": 7.1}, "electron_density_of_states_mass_mₑ": 2.6, "effective_density_of_conduction_states_at_300_K_per_cm3": 1e+20, "conduction_bottom_at": "zone-boundary point k = (0, 0, 0.5)", "distance_to_the_next_conduction_band_eV": 0.16, "hole_mass_mₑ": 1.9, "hole_masses_by_direction_mₑ": {"at 17° from [1−1−1]": 1.1, "at 24° from [110]": 2.5, "at 14° from [1−11]": 4.1}, "hole_density_of_states_mass_mₑ": 4.0, "effective_density_of_valence_states_at_300_K_per_cm3": 2e+20, "valence_top_at": "near k = (0.42, −0.25, 0.15)", "distance_to_the_next_valence_band_eV": 0.07}, "structure": {"cell": {"a": 6.23, "b": 7.336, "c": 9.195, "alpha": 106.44, "beta": 97.68, "gamma": 91.37}, "sites": [["Tl", "2i", 0.2262, 0.1876, 0.4486], ["Hf", "2i", 0.005, 0.7727, 0.0025], ["P", "2i", 0.2258, 0.5997, 0.2764], ["S", "2i", 0.1038, 0.4387, 0.8194], ["S", "2i", 0.176, 0.9556, 0.8631], ["S", "2i", 0.2668, 0.6739, 0.5027], ["S", "2i", 0.3556, 0.799, 0.1883], ["S", "2i", 0.3501, 0.3436, 0.1773]], "relaxed_in": "r²SCAN+rVV10", "starting_structure": "a guess, made by putting other elements into another crystal's structure, and relaxing or resizing it with learned potentials"}, "ground_state": {"method": "r²SCAN+rVV10", "program": "dft", "energy_above_hull_meV_per_atom": 0, "magnetic_order": "none"}, "run_times": {"this_property": ["r²SCAN+rVV10 single point with band energies, 5 runs (16 atoms, 24 k-points): from 11 s (bands at 74 k-points) to 57 s (bands at 320 k-points) on 16 vCPUs (Intel Xeon), summing to 2.9 min.", "r²SCAN+rVV10 single point with band energies (16 atoms, 24 k-points, bands at 2 k-points): 19 s on 4 vCPUs (Intel Xeon).", "BoltzTraP2, band interpolation and Boltzmann transport (16 atoms, 6 bands, 581 irreducible k-points): 6 s on 4 vCPUs (AMD EPYC).", "Together these used 48 vCPU-minutes."]}}